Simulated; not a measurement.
{"material": "P6/mmm AlB₂(10-12) on Fd-3m Si(100)", "family": "metals on semiconductors and insulators", "design": {"substrate": "Si", "film": "AlB2", "fit": 1}, "method": "One abrupt interface between two stoichiometric slabs in vacuum, at 0 K, with the film strained to the substrate. Each crystal was relaxed beforehand in r²SCAN+rVV10 in VASP. The learned potential PET-MAD ranked its faces and endings, and with D3 chose the arrangement, and but for a ferromagnet set the film's thinning and inner displacements and each slab's far face, which DFT holds as they are. r²SCAN+rVV10 in our DFT code (PAW, 480 eV, dipole correction) relaxed up to 6 Å on each side of the interface, and the same atoms of each slab alone, for up to three pairs of endings. The values are those of the pair with the highest work of separation less what its two cuts cost in the potential. Band edges are those of the unstrained bulk crystals in HSE06, plus any spin–orbit shift from r²SCAN in VASP, lined up by the atoms' potentials in each slab's middle, and followed to the interface along any field there.", "check_against_measurements": {"summary": "The barriers were compared with published measurements on 249 pairs, whatever face was measured and with a pair's two barriers related by its measured gap, and were 0.45 eV off for electrons and 0.53 for holes (root mean square), with the largest misses on wide gaps. Their differences between two substrates under one metal beat predicting none, though for electrons only narrowly without the gaps of over 5 eV, but those between two metals on one substrate didn't: they were 0.44 eV off against 0.38, though 70% of those measured at 0.2 eV or more had the right sign. The works were compared with those of 62 pairs, mostly from liquid drops on ceramics or glass and then raised by 28% (the median by which the solid metals' calculated surface energies exceed their liquids' measured surface tensions), and were 0.76 J/m² too high on average, most of all on nitrides, SiC and diamond, and their differences were worse than predicting none (1.04 against 0.54 J/m²). The dipole is unchecked. Where two metals' barriers were calculated to differ by 0.65 eV or more, the measured difference was typically a third of that, so a ranking of metals is the calculation's, and may not hold in real contacts. The 25 electron barriers that were calculated at 0.6 eV or less, with 1.5 eV or more for holes, were 0.5 eV too low on average. About a fifth of the library was added after this comparison: most of its magnets, ordered alloys and semimetals, every crystal of over 24 atoms, and those with Pr, Nd or a noble gas. Eleven electron barriers with those metals, seven of them Cr's, were then 0.77 eV off, or 0.43 without Cr on BN, which was 2.2 eV too low. Three more were stopped unfinished.", "properties": {"electron barrier": {"bar": "missed, with an error in a change of substrate of 0.63 eV, against a bar of 0.40 and 1.31 for predicting no change", "least_change_taken_as_resolved": "0.65 eV"}, "hole barrier": {"bar": "missed, with an error in a change of substrate of 0.80 eV, against a bar of 0.40 and 1.71 for predicting no change", "least_change_taken_as_resolved": "0.8 eV"}}, "failed": {"a barrier's change between two metals on one substrate": "an error of 0.44 eV, against a bar of 0.40 and 0.38 for predicting no change", "work of separation": "an error in a change of 1.04 J/m², against a bar of 0.45 and 0.54 for predicting no change"}}, "warnings": ["Nothing tests whether the two crystals would react, or whether this interface could be grown. Other faces, endings or oxygen contents can give very different values."], "caution": "Some of these results are doubtful; see the notes after them.", "substrate": {"formula": "Si", "space_group": "Fd-3m", "lattice_lengths_A": [5.431, 5.431, 5.431], "face": "(100)", "cells_in_the_ending": 1, "outer_planes_before_relaxing": "Si, Si at 1.4 Å, Si at 2.7 Å", "hse06_gap_eV": 1.12, "spin_orbit_coupling_included": false, "bare_ionisation_energy_eV": 5.25, "bare_electron_affinity_eV": 4.13}, "film": {"formula": "AlB2", "space_group": "P6/mmm", "lattice_lengths_A": [2.988, 2.988, 3.265], "face": "(10-12)", "cells_in_the_ending": 1, "outer_planes_before_relaxing": "B, B at 0.5 Å, Al at 0.9 Å, B at 1.4 Å", "bare_work_function_eV": 4.96}, "fit": "4 cells of AlB₂(10-12) on 5 of Si(100), with [5-4-1-3] along [01-3], in 73.7 Å² and 191 atoms; the film is strained by +1.6% and −0.8% in the plane and +0.4% along its normal", "values": {"electron_barrier_eV": 0.55, "hole_barrier_eV": 0.56, "work_of_separation_J_per_m2": 2.2, "shortest_distance_across_A": 1.99, "interface_dipole_eV": 0.27}, "standard_errors": {}, "definitions": {"electron_barrier_eV": "The substrate's conduction edge less the Fermi level.", "hole_barrier_eV": "The Fermi level less the substrate's valence edge.", "work_of_separation_J_per_m2": "The energy to part the interface into two relaxed slabs, with the film still strained.", "shortest_distance_across_A": "The shortest distance between an atom of the substrate and one of the film.", "interface_dipole_eV": "How far joining raises the film's levels against the substrate's, from where a common vacuum level puts them."}, "search": ["the learned potential PET-MAD, with D3's dispersion, relaxed 32 placings of 2 pairs of endings, and has a work of separation of 2.41 J/m² for this one", "Si ends, before relaxing and in one cell of its face, in Si, Si at 1.4 Å, Si at 2.7 Å", "AlB₂ ends, before relaxing and in one cell of its face, in B, B at 0.5 Å, Al at 0.9 Å, B at 1.4 Å"], "other_endings": ["in the same DFT with AlB₂ ending in Al, B at 0.5 Å, B at 0.9 Å, Al at 1.4 Å, which ranks 0.20 J/m² behind: electron barrier 0.39 eV, hole barrier 0.73 eV, dipole −0.65 eV and work of separation 2.00 J/m²"], "bonding": "shortest distance across 1.99 Å (B–Si, the film's atom first); contacts within 1.17 times their covalent radii and 0.7 Å of both atoms' shortest: B–Si 6.8 per nm² at 1.99–2.19 Å, Al–Si 1.4 per nm² at 2.70 Å", "structure": {"cell_A": [[3.84, 7.681, 0.0], [-7.681, 3.84, 0.0], [0.0, 0.0, 48.0]], "symbols": "Si Si Si Si Si Si Si Si Si Si Si Si Si Si Si Si Si H H Si Si Si Si Si Si Si Si Si Si Si Si Si Si Si Si Si H H Si Si Si Si Si Si Si Si Si Si Si Si Si Si Si Si Si H H Si Si Si Si Si Si Si Si Si Si Si Si Si Si Si Si Si H H Si Si Si Si Si Si Si Si Si Si Si Si Si Si Si Si Si H H Al B B Al B B Al B B Al B B Al B B Al B B Al B B Al B B Al B B Al B B Al B B Al B B Al B B Al B B Al B B Al B B Al B B Al B B Al B B Al B B Al B B Al B B Al B B Al B B Al B B Al B B Al B B Al B B Al B B Al B B Al B B Al B B", "substrate_atoms": 95, "positions_from_the_learned_potential_A": [[-1.92, 6.06, 7.98], [-3.84, 5.74, 9.27], [-3.84, 3.82, 10.63], [-1.92, 3.84, 11.99], [-1.92, 5.76, 13.34], [-3.84, 5.76, 14.7], [-3.84, 3.84, 16.06], [-1.92, 3.84, 17.42], [-1.92, 5.76, 18.77], [-3.84, 5.76, 20.13], [-3.84, 3.84, 21.49], [-1.92, 3.84, 22.85], [-1.92, 5.76, 24.2], [-3.84, 5.79, 25.58], [-3.9, 3.92, 26.97], [-1.82, 3.82, 28.06], [-1.17, 5.59, 29.46], [-1.93, 7.53, 7.76], [-1.92, 5.5, 6.61], [-1.92, 9.9, 7.98], [-3.84, 9.58, 9.27], [-3.84, 7.66, 10.63], [-1.92, 7.68, 11.99], [-1.92, 9.6, 13.34], [-3.84, 9.6, 14.7], [-3.84, 7.68, 16.06], [-1.92, 7.68, 17.42], [-1.92, 9.6, 18.77], [-3.84, 9.6, 20.13], [-3.84, 7.68, 21.49], [-1.92, 7.68, 22.85], [-1.92, 9.6, 24.2], [-3.84, 9.55, 25.62], [-3.83, 7.64, 27.06], [-1.84, 7.63, 28.38], [-1.68, 9.68, 29.55], [-5.77, 3.69, 7.76], [-1.92, 9.34, 6.61], [-5.76, 6.06, 7.98], [-0.0, 1.9, 9.27], [-3.84, 11.5, 10.63], [-5.76, 3.84, 11.99], [-5.76, 5.76, 13.34], [0.0, 1.92, 14.7], [0.0, 0.0, 16.06], [-5.76, 3.84, 17.42], [-5.76, 5.76, 18.77], [0.0, 1.92, 20.13], [-7.68, 3.84, 21.49], [-5.76, 3.84, 22.85], [-5.76, 5.76, 24.2], [-0.0, 1.82, 25.51], [-3.86, 11.48, 26.97], [-5.82, 4.0, 28.41], [0.98, 2.1, 29.8], [-5.77, 7.53, 7.76], [-5.76, 5.5, 6.61], [1.92, 6.06, 7.98], [-0.0, 5.74, 9.27], [0.0, 3.82, 10.63], [1.92, 3.84, 11.99], [1.92, 5.76, 13.34], [0.0, 5.76, 14.7], [-0.0, 3.84, 16.06], [1.92, 3.84, 17.42], [1.92, 5.76, 18.77], [0.0, 5.76, 20.13], [0.0, 3.84, 21.49], [-5.76, 7.68, 22.85], [1.92, 5.76, 24.2], [0.01, 5.8, 25.52], [0.04, 3.8, 26.7], [1.78, 3.76, 28.25], [1.25, 5.76, 29.36], [1.91, 7.53, 7.76], [1.92, 5.5, 6.61], [-1.92, 2.22, 7.98], [-0.0, 9.58, 9.27], [0.0, 7.66, 10.63], [1.92, 7.68, 11.99], [-1.92, 1.92, 13.34], [-3.84, 1.92, 14.7], [-0.0, 7.68, 16.06], [1.92, 7.68, 17.42], [-1.92, 1.92, 18.77], [-3.84, 1.92, 20.13], [0.0, 7.68, 21.49], [1.92, 7.68, 22.85], [-1.92, 1.92, 24.2], [-3.86, 1.98, 25.58], [0.0, 7.72, 26.91], [1.89, 7.74, 28.32], [-1.42, 2.04, 29.54], [-1.93, 3.69, 7.76], [-1.92, 1.66, 6.61], [-0.55, 2.41, 41.39], [-1.74, 6.01, 40.79], [-3.41, 6.23, 40.51], [-2.7, 4.09, 40.26], [-1.98, 1.92, 39.61], [-3.63, 2.09, 39.12], [-1.94, 6.6, 38.65], [-1.21, 4.4, 38.16], [-2.87, 4.61, 37.72], [-2.15, 2.43, 37.29], [-3.34, 6.0, 36.83], [-5.01, 6.2, 36.37], [-1.4, 4.97, 35.9], [-0.67, 2.78, 35.45], [-2.33, 2.96, 34.96], [-3.54, 6.55, 34.5], [-2.79, 4.35, 34.06], [-4.48, 4.58, 33.64], [-0.85, 3.29, 33.1], [-2.05, 6.9, 32.73], [-1.77, 1.32, 32.2], [-3.07, 4.89, 31.74], [-2.28, 2.74, 31.24], [-4.01, 2.96, 30.97], [-5.35, 7.21, 41.39], [1.14, 6.97, 40.79], [-0.53, 7.19, 40.51], [0.18, 5.05, 40.26], [0.9, 2.88, 39.61], [-0.75, 3.05, 39.12], [0.94, 7.56, 38.65], [1.67, 5.36, 38.16], [0.01, 5.57, 37.72], [0.73, 3.39, 37.29], [-0.46, 6.96, 36.83], [-2.13, 7.16, 36.37], [1.48, 5.93, 35.9], [-5.46, 7.58, 35.44], [0.56, 3.91, 34.94], [-0.65, 7.52, 34.54], [0.09, 5.34, 34.12], [-1.58, 5.53, 33.65], [2.04, 4.24, 33.13], [0.86, 7.87, 32.72], [-6.55, 6.03, 31.98], [-0.07, 5.93, 31.88], [0.59, 3.77, 31.37], [-1.08, 4.05, 31.01], [-2.47, 8.17, 41.39], [-7.5, 4.09, 40.79], [2.35, 8.15, 40.51], [-4.62, 9.85, 40.26], [-3.9, 7.68, 39.61], [-5.55, 7.85, 39.12], [-0.02, 0.84, 38.65], [-3.13, 10.16, 38.16], [2.89, 6.53, 37.72], [-4.07, 8.2, 37.29], [2.42, 7.92, 36.83], [0.75, 8.12, 36.37], [-3.32, 10.73, 35.9], [-2.58, 8.54, 35.45], [-4.25, 8.74, 34.99], [-1.6, 0.81, 34.53], [2.97, 6.3, 34.1], [1.3, 6.52, 33.7], [-2.76, 9.06, 33.15], [-0.11, 1.16, 32.7], [-3.69, 7.07, 32.19], [2.85, 6.85, 31.82], [-4.18, 8.52, 31.38], [1.84, 4.95, 31.08], [0.41, 9.13, 41.39], [-4.62, 5.05, 40.79], [-6.29, 5.27, 40.51], [-5.58, 3.13, 40.26], [-1.02, 8.64, 39.61], [-2.67, 8.81, 39.12], [-4.82, 5.64, 38.65], [-4.09, 3.44, 38.16], [-5.75, 3.65, 37.72], [-1.19, 9.16, 37.29], [-6.22, 5.04, 36.83], [-0.21, 1.4, 36.37], [-4.28, 4.01, 35.9], [-3.55, 1.82, 35.46], [-1.37, 9.7, 34.99], [-6.4, 5.58, 34.51], [-5.68, 3.41, 34.1], [-3.5, 11.33, 33.69], [-3.72, 2.33, 33.12], [-4.93, 5.94, 32.68], [-0.81, 8.01, 32.27], [-5.86, 3.96, 31.63], [-1.3, 9.46, 31.51], [-3.0, 9.73, 31.08]], "relaxed_positions_A": [[-1.92, 6.06, 7.98], [-3.84, 5.74, 9.27], [-3.84, 3.82, 10.63], [-1.92, 3.84, 11.99], [-1.92, 5.76, 13.34], [-3.84, 5.76, 14.7], [-3.84, 3.84, 16.06], [-1.92, 3.84, 17.42], [-1.92, 5.76, 18.77], [-3.84, 5.76, 20.13], [-3.84, 3.84, 21.49], [-1.92, 3.84, 22.85], [-1.92, 5.76, 24.2], [-3.83, 5.79, 25.58], [-3.89, 3.92, 26.97], [-1.82, 3.8, 28.08], [-1.16, 5.58, 29.48], [-1.93, 7.53, 7.76], [-1.92, 5.5, 6.61], [-1.92, 9.9, 7.98], [-3.84, 9.58, 9.27], [-3.84, 7.66, 10.63], [-1.92, 7.68, 11.99], [-1.92, 9.6, 13.34], [-3.84, 9.6, 14.7], [-3.84, 7.68, 16.06], [-1.92, 7.68, 17.42], [-1.92, 9.6, 18.77], [-3.84, 9.6, 20.13], [-3.84, 7.68, 21.49], [-1.92, 7.68, 22.85], [-1.92, 9.6, 24.2], [-3.84, 9.55, 25.62], [-3.83, 7.64, 27.06], [-1.84, 7.63, 28.41], [-1.72, 9.68, 29.56], [-5.77, 3.69, 7.76], [-1.92, 9.34, 6.61], [-5.76, 6.06, 7.98], [-0.0, 1.9, 9.27], [-3.84, 11.5, 10.63], [-5.76, 3.84, 11.99], [-5.76, 5.76, 13.34], [0.0, 1.92, 14.7], [0.0, 0.0, 16.06], [-5.76, 3.84, 17.42], [-5.76, 5.76, 18.77], [0.0, 1.92, 20.13], [-7.68, 3.84, 21.49], [-5.76, 3.84, 22.85], [-5.76, 5.76, 24.2], [-0.0, 1.82, 25.51], [-3.87, 11.48, 26.97], [-5.81, 4.0, 28.38], [1.01, 2.06, 29.77], [-5.77, 7.53, 7.76], [-5.76, 5.5, 6.61], [1.92, 6.06, 7.98], [-0.0, 5.74, 9.27], [0.0, 3.82, 10.63], [1.92, 3.84, 11.99], [1.92, 5.76, 13.34], [0.0, 5.76, 14.7], [0.0, 3.84, 16.06], [1.92, 3.84, 17.42], [1.92, 5.76, 18.77], [0.0, 5.76, 20.13], [0.0, 3.84, 21.49], [-5.76, 7.68, 22.85], [1.92, 5.76, 24.2], [0.01, 5.81, 25.53], [0.04, 3.79, 26.71], [1.79, 3.75, 28.25], [1.27, 5.74, 29.38], [1.91, 7.53, 7.76], [1.92, 5.5, 6.61], [-1.92, 2.22, 7.98], [-0.0, 9.58, 9.27], [0.0, 7.66, 10.63], [1.92, 7.68, 11.99], [-1.92, 1.92, 13.34], [-3.84, 1.92, 14.7], [0.0, 7.68, 16.06], [1.92, 7.68, 17.42], [-1.92, 1.92, 18.77], [-3.84, 1.92, 20.13], [0.0, 7.68, 21.49], [1.92, 7.68, 22.85], [-1.92, 1.92, 24.2], [-3.86, 1.97, 25.58], [-0.01, 7.73, 26.92], [1.88, 7.75, 28.35], [-1.4, 2.05, 29.58], [-1.93, 3.69, 7.76], [-1.92, 1.66, 6.61], [-0.51, 2.38, 41.5], [-1.7, 5.99, 40.9], [-3.37, 6.2, 40.62], [-2.66, 4.06, 40.37], [-1.94, 1.89, 39.72], [-3.59, 2.06, 39.23], [-1.9, 6.58, 38.76], [-1.17, 4.38, 38.27], [-2.83, 4.58, 37.83], [-2.12, 2.41, 37.41], [-3.3, 5.98, 36.94], [-4.97, 6.18, 36.48], [-1.36, 4.94, 36.02], [-0.63, 2.76, 35.56], [-2.3, 2.96, 35.09], [-3.5, 6.52, 34.56], [-2.76, 4.34, 34.17], [-4.43, 4.55, 33.71], [-0.81, 3.3, 33.15], [-2.01, 6.9, 32.8], [-1.73, 1.35, 32.31], [-3.12, 4.98, 31.62], [-2.24, 2.79, 31.32], [-3.97, 3.03, 31.03], [-5.31, 7.18, 41.5], [1.18, 6.95, 40.9], [-0.49, 7.16, 40.62], [0.22, 5.02, 40.37], [0.94, 2.85, 39.72], [-0.71, 3.02, 39.23], [0.98, 7.54, 38.76], [1.71, 5.34, 38.27], [0.05, 5.54, 37.83], [0.76, 3.37, 37.41], [-0.42, 6.94, 36.94], [-2.09, 7.14, 36.48], [1.52, 5.9, 36.02], [-5.42, 7.54, 35.53], [0.59, 3.92, 35.08], [-0.61, 7.51, 34.6], [0.13, 5.33, 34.21], [-1.55, 5.51, 33.72], [2.1, 4.25, 33.16], [0.89, 7.89, 32.81], [-6.55, 6.11, 32.13], [-0.03, 5.98, 31.9], [0.62, 3.82, 31.42], [-1.04, 4.08, 31.08], [-2.43, 8.14, 41.5], [-7.46, 4.07, 40.9], [2.39, 8.12, 40.62], [-4.58, 9.83, 40.37], [-3.86, 7.65, 39.72], [-5.51, 7.82, 39.23], [0.02, 0.82, 38.76], [-3.09, 10.14, 38.27], [2.93, 6.5, 37.83], [-4.04, 8.17, 37.41], [2.46, 7.9, 36.94], [0.79, 8.1, 36.48], [-3.28, 10.7, 36.02], [-2.55, 8.5, 35.54], [-4.22, 8.72, 35.1], [-1.56, 0.8, 34.61], [3.01, 6.28, 34.19], [1.34, 6.52, 33.79], [-2.73, 9.03, 33.18], [-0.09, 1.18, 32.83], [-3.67, 7.1, 32.27], [2.87, 6.91, 31.84], [-4.16, 8.55, 31.42], [1.86, 5.01, 31.14], [0.45, 9.1, 41.5], [-4.58, 5.03, 40.9], [-6.25, 5.24, 40.62], [-5.54, 3.1, 40.37], [-0.98, 8.61, 39.72], [-2.63, 8.78, 39.23], [-4.78, 5.62, 38.76], [-4.05, 3.42, 38.27], [-5.71, 3.62, 37.83], [-1.16, 9.13, 37.41], [-6.18, 5.02, 36.94], [-0.17, 1.38, 36.48], [-4.24, 3.98, 36.02], [-3.51, 1.79, 35.55], [-1.34, 9.69, 35.1], [-6.36, 5.57, 34.6], [-5.64, 3.39, 34.19], [-3.46, 11.31, 33.78], [-3.66, 2.34, 33.15], [-4.91, 5.96, 32.8], [-0.78, 8.04, 32.32], [-5.87, 4.02, 31.71], [-1.27, 9.51, 31.53], [-2.99, 9.8, 31.12]], "largest_force_eV_per_A": 0.043}, "notes_on_the_results": {"known_limit": "Against measurements of liquid metals on crystals with a gap, this method's works of separation did worse than predicting no change. They are those of ideal, clean faces, and can be many times the measured ones, above all on diamond, SiC and nitrides. Where a line on other endings gives only their values, their warnings weren't printed. Such an ending may have a field, charge in its bands, next to no gap or rearranged atoms, as about half of those in a test of junctions did. Our DFT code often warns that a k-mesh, which is shifted off Γ, lacks the crystal's symmetry. For 107 bulk crystals with that warning, the HSE06 gaps were within 0.1 eV of VASP's. Its effect on the slabs is untested. A slab of diamond, Si, Ge or a Si–Ge alloy has its far face, away from the interface, capped with hydrogen, which the counts of atoms include."}, "run_times": ["structure search with the learned potential PET-MAD and D3 (191 atoms): 315 s on 16 vCPUs (AMD EPYC).", "r²SCAN+rVV10 potentials and edges of a bulk crystal in our DFT code (2 atoms): 5 s on 16 vCPUs (Intel Xeon).", "HSE06 band edges of a bulk crystal in our DFT code (2 atoms): 6 s on 16 vCPUs (Intel Xeon).", "r²SCAN+rVV10 relaxation of a slab in our DFT code, 5 runs (95 to 191 atoms): 64 to 393 s each on 16 vCPUs (AMD EPYC, Intel Xeon).", "r²SCAN+rVV10 single point of a slab in our DFT code, 5 runs (95 to 191 atoms): 28 to 270 s each on 16 vCPUs (AMD EPYC, Intel Xeon)."]}